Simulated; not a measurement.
{"formula": "Y7Co2S2", "space_group": "Imm2", "property": "Bader charges", "method": {"name": "r²SCAN, with Bader's analysis of the density", "program": "our DFT code", "known_error": "In our tests on over 100 crystals, our DFT code's and VASP's mean charges of an element differed by 0.01 e in the median, and by about 0.3 e at most, in perchlorates, where our DFT code's match a calculation with all the electrons."}, "notes": ["Sites are numbered by element in the order of the structure's list, and are given only where an element's atoms differ by 0.05 e or more.", "A Bader charge is not an oxidation state: in a salt it's usually smaller, and in an alloy it also counts how the atoms share the space.", "Our own script averages the atoms' charges, and gives any maximum of the density on a bond between two like atoms of a non-metal or metalloid to those atoms.", "Electrons between the atoms, as in an electride, count as an atom's unless the density has a maximum there.", "The remaining notes are on the crystal's structure and ground state.", "r²SCAN can give a metal moments that are too large, or that the real one lacks, and can choose the wrong order."], "structure": {"cell": {"a": 3.733, "b": 15.201, "c": 9.265}, "sites": [["Y", "2a", 0, 0, 0], ["Y", "4d", 0, 0.1186, 0.3888], ["Y", "4d", 0, 0.3118, 0.5966], ["Y", "4d", 0, 0.3707, 0.2375], ["Co", "4d", 0, 0.2415, 0.8859], ["S", "2a", 0, 0, 0.6333], ["S", "2b", 0, 0.5, 0.7385]], "relaxed_in": "r²SCAN", "starting_structure": "a guess, made by putting other elements into a known structure and scaling its cell"}, "values": {"mean_charges_e": {"Y": 1.21, "Co": -2.57, "S": -1.65}, "charges_of_unlike_sites_e": {"Y1": 0.69, "Y2": 1.43, "Y3": 1.08, "Y4": 1.37, "S1": -1.62, "S2": -1.67}, "mean_basin_volumes_Å3": {"Y": 20.1, "Co": 33.0, "S": 28.3}}, "ground_state": {"method": "r²SCAN", "program": "our DFT code", "energy_above_hull_meV_per_atom": 68, "magnetic_order": "antiferromagnetic"}, "run_times": {"this_property": ["Our DFT code, r²SCAN single point with Bader charges, 2 runs (22 atoms, 192 k-points, spin-polarised): 8.9 to 14 min each on 16 vCPUs (Intel Xeon)."]}}